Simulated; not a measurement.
{"formula": "Fr2RbCmF6", "space_group": "Fm-3m", "property": "Bader charges", "method": {"name": "r²SCAN, with Bader's analysis of the density", "program": "our DFT code", "known_error": "In our tests on over 100 crystals, our DFT code's and VASP's mean charges of an element differed by 0.01 e in the median, and by about 0.3 e at most, in perchlorates, where our DFT code's match a calculation with all the electrons."}, "notes": ["A Bader charge is not an oxidation state: in a salt it's usually smaller, and in an alloy it also counts how the atoms share the space.", "Our own script averages the atoms' charges, and gives any maximum of the density on a bond between two like atoms of a non-metal or metalloid to those atoms.", "The values leave out spin–orbit coupling.", "The remaining notes are on the crystal's structure and ground state.", "Nearly all the compounds of Cm and Fr from which the hull is built are copies of like elements' compounds, so a missing competing phase is likelier than usual.", "The gap of a halide in r²SCAN is typically 25 to 35% too narrow, by our tests.", "With spin–orbit coupling a gap in r²SCAN is usually too narrow, so it needn't be nearer the real one than the gap without.", "r²SCAN can choose the wrong magnetic order, or give one to a crystal that really has none."], "caution": "The crystal's structure or ground state is in some doubt; see the notes after the results.", "structure": {"cell": {"a": 9.879}, "sites": [["Fr", "8c", 0.25, 0.25, 0.25], ["Rb", "4a", 0, 0, 0], ["Cm", "4b", 0.5, 0.5, 0.5], ["F", "24e", 0.2707, 0, 0]], "relaxed_in": "r²SCAN", "starting_structure": "a guess, made by putting other elements into another crystal's structure, with its cell estimated from like compounds, by learned potentials and a fit to DFT's volumes"}, "values": {"mean_charges_e": {"Fr": 0.94, "Rb": 0.9, "Cm": 2.26, "F": -0.84}, "mean_basin_volumes_Å3": {"Fr": 43.8, "Rb": 24.2, "Cm": 17.4, "F": 18.6}}, "ground_state": {"method": "r²SCAN", "program": "our DFT code", "energy_above_hull_meV_per_atom": 13, "magnetic_order": "ferromagnetic", "kind_of_order_is_decided_in_this_method": false}, "notes_on_the_results": {"notes": ["The remaining notes are on the crystal's structure and ground state.", "The magnetic order is undecided, since the lowest states are too close to rank with confidence.", "The gap depends on the order: in r²SCAN and on the same k-points, another state, with opposed spins and no net moment, has a gap that is 0.07 eV wider."]}, "run_times": {"this_property": ["Our DFT code, r²SCAN single point with Bader charges (10 atoms, 6×6×6 k-mesh, spin-polarised): 58 s on 4 vCPUs (Intel Xeon)."]}}